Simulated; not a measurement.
{"series": "Adsorption of the compounds MH4 on fluorinated bixbyite Y₂O₃(111), with 3.1 bridging F per nm²", "what_changes": "the central atom M", "about": "These values are gathered from the members' own records, and the series may have further members that aren't given here. A pair of members is compared in the methods that have both. The methods disagree on it if two put it in opposite orders, each by more than any stated margin, and it's otherwise too close to tell if one is within that margin. Signs are counted likewise. A percentage is null where the mean size is within the margin. Agreement between methods doesn't show that they're right.", "quantities": [{"quantity": "adsorption energy, in eV", "methods_and_checks": ["Plane-wave PAW DFT, with one adsorbate in a periodic slab's cell. A learned potential proposed the poses, r²SCAN+rVV10 relaxed the best, and the other functionals took its lowest structure, which they relaxed again on metals and left as it was elsewhere, so another form may be lower in them. Each value is for the lowest structure found in which the adsorbate stays whole, counted from the clean slab and the free adsorbate, and is negative for binding. A member that reacted in every start, or in effect in its lowest structure, is missing. Reactions weren't searched for and no barrier was calculated, so a member with no remark on a lower product may be only metastable too. Members can also differ in their cell, as each one's coverage shows, and unlike surfaces in their slab's thickness and in how fully they're ended."], "members": [{"member": "CH4", "note": "0.5 per nm²; no bond to the surface; its class is unchecked against measurements", "r²SCAN+rVV10": -0.31, "rev-vdW-DF2": -0.25, "RPBE-D3": -0.34, "HSE06-D3": -0.34, "ωB97M-V": -0.32}, {"member": "SiH4", "note": "0.5 per nm²; Si bonded to the surface's O at 1.80 Å; its class is unchecked against measurements", "r²SCAN+rVV10": -0.67, "rev-vdW-DF2": -0.41, "RPBE-D3": -0.18, "HSE06-D3": -0.79, "ωB97M-V": -0.64}, {"member": "GeH4", "note": "0.5 per nm²; H partly bonded to the surface's Y at 2.69 Å; its class is unchecked against measurements", "r²SCAN+rVV10": -0.46, "rev-vdW-DF2": -0.4, "RPBE-D3": -0.45, "HSE06-D3": -0.57, "ωB97M-V": -0.48}], "agreement": {"margin": 0.05, "all methods": {"on_each_member's_sign": {"agree": 3, "disagree": 0}, "on_each_pair's_order": {"agree": 1, "disagree": 2}}, "rev-vdW-DF2 against r²SCAN+rVV10": {"on_each_member's_sign": {"agree": 3, "disagree": 0}, "on_each_pair's_order": {"agree": 2, "disagree": 0, "too_close_to_tell": 1}, "mean_difference": 0.127, "mean_absolute_difference_as_percent_of_the_mean_size": 26.4, "mean_absolute_difference_in_changes_between_members_as_percent_of_their_mean_size": 55.6}, "RPBE-D3 against r²SCAN+rVV10": {"on_each_member's_sign": {"agree": 3, "disagree": 0}, "on_each_pair's_order": {"agree": 1, "disagree": 2}, "mean_difference": 0.157, "mean_absolute_difference_as_percent_of_the_mean_size": 36.8, "mean_absolute_difference_in_changes_between_members_as_percent_of_their_mean_size": 144.4}, "HSE06-D3 against r²SCAN+rVV10": {"on_each_member's_sign": {"agree": 3, "disagree": 0}, "on_each_pair's_order": {"agree": 3, "disagree": 0}, "mean_difference": -0.0867, "mean_absolute_difference_as_percent_of_the_mean_size": 18.1, "mean_absolute_difference_in_changes_between_members_as_percent_of_their_mean_size": 25.0}, "ωB97M-V against r²SCAN+rVV10": {"on_each_member's_sign": {"agree": 3, "disagree": 0}, "on_each_pair's_order": {"agree": 3, "disagree": 0}, "mean_difference": 0.0, "mean_absolute_difference_as_percent_of_the_mean_size": 4.2, "mean_absolute_difference_in_changes_between_members_as_percent_of_their_mean_size": 13.9}}}]}